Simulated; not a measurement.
{"formula": "Sr6Bi2O11", "space_group": "P1", "property": "Bader charges", "method": {"name": "r²SCAN, with Bader's analysis of the density", "program": "our DFT code", "known_error": "In our tests on over 100 crystals, our DFT code's and VASP's mean charges of an element differed by 0.01 e in the median, and by about 0.3 e at most, in perchlorates, where our DFT code's match a calculation with all the electrons."}, "notes": ["Sites are numbered by element in the order of the structure's list, and are given only where an element's atoms differ by 0.05 e or more.", "A Bader charge is not an oxidation state: in a salt it's usually smaller, and in an alloy it also counts how the atoms share the space.", "Our own script averages the atoms' charges, and gives any maximum of the density on a bond between two like atoms of a non-metal or metalloid to those atoms.", "The values leave out spin–orbit coupling.", "The remaining notes are on the crystal's structure and ground state.", "The gap in r²SCAN is typically 20 to 30% too narrow, by our tests."], "structure": {"cell": {"a": 6.062, "b": 6.078, "c": 19.614, "alpha": 81.72, "beta": 82.38, "gamma": 60.26}, "sites": [["Sr", "1a", 0, 0, 0], ["Sr", "1a", 0.0226, 0.0851, 0.8166], ["Sr", "1a", 0.1755, 0.2592, 0.4023], ["Sr", "1a", 0.2254, 0.3612, 0.2188], ["Sr", "1a", 0.3082, 0.315, 0.0292], ["Sr", "1a", 0.3824, 0.4451, 0.6904], ["Sr", "1a", 0.4676, 0.5898, 0.5008], ["Sr", "1a", 0.5226, 0.6326, 0.3185], ["Sr", "1a", 0.6603, 0.7204, 0.9012], ["Sr", "1a", 0.6848, 0.801, 0.7186], ["Sr", "1a", 0.8238, 0.8909, 0.5278], ["Sr", "1a", 0.8713, 0.0465, 0.1902], ["Bi", "1a", 0.0212, 0.2485, 0.6094], ["Bi", "1a", 0.3383, 0.4038, 0.8598], ["Bi", "1a", 0.675, 0.6806, 0.1094], ["Bi", "1a", 0.8461, 0.9556, 0.3592], ["O", "1a", 0.0214, 0.6814, 0.1095], ["O", "1a", 0.0381, 0.526, 0.7933], ["O", "1a", 0.0817, 0.678, 0.9272], ["O", "1a", 0.0919, 0.0686, 0.295], ["O", "1a", 0.1524, 0.6894, 0.4186], ["O", "1a", 0.1639, 0.053, 0.5247], ["O", "1a", 0.1839, 0.4853, 0.5822], ["O", "1a", 0.2193, 0.1048, 0.6949], ["O", "1a", 0.231, 0.1444, 0.9131], ["O", "1a", 0.44, 0.6613, 0.8019], ["O", "1a", 0.4773, 0.8223, 0.0237], ["O", "1a", 0.5106, 0.0535, 0.1376], ["O", "1a", 0.5295, 0.212, 0.3041], ["O", "1a", 0.546, 0.5383, 0.1953], ["O", "1a", 0.5988, 0.1208, 0.7951], ["O", "1a", 0.6114, 0.8392, 0.4236], ["O", "1a", 0.6348, 0.2925, 0.9268], ["O", "1a", 0.6765, 0.5943, 0.6102], ["O", "1a", 0.7474, 0.2476, 0.4244], ["O", "1a", 0.7833, 0.0866, 0.635], ["O", "1a", 0.9076, 0.3078, 0.0813], ["O", "1a", 0.9231, 0.6827, 0.291]], "relaxed_in": "r²SCAN", "starting_structure": "a guess, made by putting other elements into another crystal's structure, and relaxing or resizing it with learned potentials"}, "values": {"mean_charges_e": {"Sr": 1.61, "Bi": 2.47, "O": -1.33}, "charges_of_unlike_sites_e": {"Bi1": 2.42, "Bi2": 2.52, "Bi3": 2.41, "Bi4": 2.52, "O1": -1.31, "O2": -1.36, "O3": -1.36, "O4": -1.35, "O5": -1.35, "O6": -1.26, "O7": -1.32, "O8": -1.27, "O9": -1.33, "O10": -1.34, "O11": -1.26, "O12": -1.33, "O13": -1.33, "O14": -1.26, "O15": -1.35, "O16": -1.35, "O17": -1.36, "O18": -1.31, "O19": -1.36, "O20": -1.32, "O21": -1.33, "O22": -1.36}, "mean_basin_volumes_Å3": {"Sr": 17.3, "Bi": 13.9, "O": 16.2}}, "ground_state": {"method": "r²SCAN", "program": "our DFT code", "energy_above_hull_meV_per_atom": 0, "magnetic_order": "none"}, "run_times": {"this_property": ["Our DFT code, r²SCAN single point with Bader charges (38 atoms, 60 k-points): 52 s on 16 vCPUs (AMD EPYC)."]}}